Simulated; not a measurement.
{"series": "Diffusion of Ti in place of Si, with one Si vacancy, along grain boundaries of NiSi (MnP type)", "what_changes": "the boundary", "about": "These values are gathered from the members' own records, and the series may have further members that aren't given here. A pair of members is compared in the methods that have both. The methods disagree on it if two put it in opposite orders, each by more than any stated margin, and it's otherwise too close to tell if one is within that margin. Signs are counted likewise. A percentage is null where the mean size is within the margin. Agreement between methods doesn't show that they're right.", "quantities": [{"quantity": "migration barrier in the easiest direction, in eV", "methods_and_checks": ["r²SCAN forms and saddles in the DFT code, from a learned potential's search, with the other methods as single points on those structures, scaled to their own lattices. They're at 0 K, with one defect in a small periodic cell. Each migration barrier counts from the lowest state in its own cell, so a boundary that binds the mover can have a higher one than the crystal and still carry more. A migration barrier leaves out the cost of forming the defect. Antisites weren't sought beside a guest, while one of the host's own defects stands for any small group that was found with that atom less or more. Too few measurements could be compared to pass or fail our migration barriers in conducting compounds. The mean error of r²SCAN was 1.56 eV for 3 loosely measured activation energies of guests in films of TiN (205% of their size, with all of ours too high). Such measurements disagree widely, and a film may have open gaps between its grains."], "members": [{"member": "(011) twin boundary", "r²SCAN": 1.59, "PBEsol": 1.75, "RPBE": 1.43}, {"member": "(101) twin boundary", "r²SCAN": 1.65, "PBEsol": 1.67, "RPBE": 1.48}, {"member": "(110) twin boundary", "note": "For Ti in place of Si, with one Si vacancy, at the boundary: its route along [001] passes a form with an atom on another element's site, and such routes weren't sought systematically.", "r²SCAN": 2.04, "PBEsol": 2.05, "RPBE": 1.78}], "agreement": {"margin": 0.05, "all methods": {"on_each_member's_sign": {"agree": 3, "disagree": 0}, "on_each_pair's_order": {"agree": 2, "disagree": 1}}, "PBEsol against r²SCAN": {"on_each_member's_sign": {"agree": 3, "disagree": 0}, "on_each_pair's_order": {"agree": 2, "disagree": 1}, "mean_difference": 0.0633, "mean_absolute_difference_as_percent_of_the_mean_size": 3.6, "mean_absolute_difference_in_changes_between_members_as_percent_of_their_mean_size": 33.3}, "RPBE against r²SCAN": {"on_each_member's_sign": {"agree": 3, "disagree": 0}, "on_each_pair's_order": {"agree": 2, "disagree": 0, "too_close_to_tell": 1}, "mean_difference": -0.197, "mean_absolute_difference_as_percent_of_the_mean_size": 11.2, "mean_absolute_difference_in_changes_between_members_as_percent_of_their_mean_size": 22.2}}}, {"quantity": "segregation energy of the lowest state, in eV (negative where it's bound)", "methods_and_checks": ["r²SCAN forms and saddles in the DFT code, from a learned potential's search, with the other methods as single points on those structures, scaled to their own lattices. They're at 0 K, with one defect in a small periodic cell. Each migration barrier counts from the lowest state in its own cell, so a boundary that binds the mover can have a higher one than the crystal and still carry more. A migration barrier leaves out the cost of forming the defect. Antisites weren't sought beside a guest, while one of the host's own defects stands for any small group that was found with that atom less or more. Too few measurements could be compared to pass or fail our migration barriers in conducting compounds. The mean error of r²SCAN was 1.56 eV for 3 loosely measured activation energies of guests in films of TiN (205% of their size, with all of ours too high). Such measurements disagree widely, and a film may have open gaps between its grains. "], "members": [{"member": "(011) twin boundary", "r²SCAN": -0.37, "PBEsol": -0.43, "RPBE": -0.33}, {"member": "(101) twin boundary", "r²SCAN": -0.7, "PBEsol": -0.54, "RPBE": -0.59}, {"member": "(110) twin boundary", "note": "For Ti in place of Si, with one Si vacancy, at the boundary: its route along [001] passes a form with an atom on another element's site, and such routes weren't sought systematically.", "r²SCAN": -1.53, "PBEsol": -1.5, "RPBE": -1.31}], "agreement": {"margin": 0.05, "all methods": {"on_each_member's_sign": {"agree": 3, "disagree": 0}, "on_each_pair's_order": {"agree": 3, "disagree": 0}}, "PBEsol against r²SCAN": {"on_each_member's_sign": {"agree": 3, "disagree": 0}, "on_each_pair's_order": {"agree": 3, "disagree": 0}, "mean_difference": 0.0433, "mean_absolute_difference_as_percent_of_the_mean_size": 9.6, "mean_absolute_difference_in_changes_between_members_as_percent_of_their_mean_size": 19.0}, "RPBE against r²SCAN": {"on_each_member's_sign": {"agree": 3, "disagree": 0}, "on_each_pair's_order": {"agree": 3, "disagree": 0}, "mean_difference": 0.123, "mean_absolute_difference_as_percent_of_the_mean_size": 14.2, "mean_absolute_difference_in_changes_between_members_as_percent_of_their_mean_size": 15.5}}}, {"quantity": "migration barrier in the easiest direction less the perfect crystal's, in eV", "methods_and_checks": ["r²SCAN forms and saddles in the DFT code, from a learned potential's search, with the other methods as single points on those structures, scaled to their own lattices. They're at 0 K, with one defect in a small periodic cell. Each migration barrier counts from the lowest state in its own cell, so a boundary that binds the mover can have a higher one than the crystal and still carry more. A migration barrier leaves out the cost of forming the defect. Antisites weren't sought beside a guest, while one of the host's own defects stands for any small group that was found with that atom less or more. Too few measurements could be compared to pass or fail our migration barriers in conducting compounds. The mean error of r²SCAN was 1.56 eV for 3 loosely measured activation energies of guests in films of TiN (205% of their size, with all of ours too high). Such measurements disagree widely, and a film may have open gaps between its grains."], "members": [{"member": "(011) twin boundary", "r²SCAN": 0.43, "PBEsol": 0.56, "RPBE": 0.37}, {"member": "(101) twin boundary", "r²SCAN": 0.49, "PBEsol": 0.48, "RPBE": 0.42}, {"member": "(110) twin boundary", "note": "For Ti in place of Si, with one Si vacancy, at the boundary: its route along [001] passes a form with an atom on another element's site, and such routes weren't sought systematically.", "r²SCAN": 0.88, "PBEsol": 0.86, "RPBE": 0.72}], "agreement": {"margin": 0.05, "all methods": {"on_each_member's_sign": {"agree": 3, "disagree": 0}, "on_each_pair's_order": {"agree": 2, "disagree": 1}}, "PBEsol against r²SCAN": {"on_each_member's_sign": {"agree": 3, "disagree": 0}, "on_each_pair's_order": {"agree": 2, "disagree": 1}, "mean_difference": 0.0333, "mean_absolute_difference_as_percent_of_the_mean_size": 8.9, "mean_absolute_difference_in_changes_between_members_as_percent_of_their_mean_size": 33.3}, "RPBE against r²SCAN": {"on_each_member's_sign": {"agree": 3, "disagree": 0}, "on_each_pair's_order": {"agree": 2, "disagree": 0, "too_close_to_tell": 1}, "mean_difference": -0.0967, "mean_absolute_difference_as_percent_of_the_mean_size": 16.1, "mean_absolute_difference_in_changes_between_members_as_percent_of_their_mean_size": 22.2}}}, {"quantity": "activation energy of that mover's dilute flux in the easiest direction less the perfect crystal's, in eV (with the segregation energy counted)", "methods_and_checks": ["r²SCAN forms and saddles in the DFT code, from a learned potential's search, with the other methods as single points on those structures, scaled to their own lattices. They're at 0 K, with one defect in a small periodic cell. Each migration barrier counts from the lowest state in its own cell, so a boundary that binds the mover can have a higher one than the crystal and still carry more. A migration barrier leaves out the cost of forming the defect. Antisites weren't sought beside a guest, while one of the host's own defects stands for any small group that was found with that atom less or more. Too few measurements could be compared to pass or fail our migration barriers in conducting compounds. The mean error of r²SCAN was 1.56 eV for 3 loosely measured activation energies of guests in films of TiN (205% of their size, with all of ours too high). Such measurements disagree widely, and a film may have open gaps between its grains. "], "members": [{"member": "(011) twin boundary", "r²SCAN": 0.07, "PBEsol": 0.13, "RPBE": 0.04}, {"member": "(101) twin boundary", "r²SCAN": -0.21, "PBEsol": -0.06, "RPBE": -0.17}, {"member": "(110) twin boundary", "note": "For Ti in place of Si, with one Si vacancy, at the boundary: its route along [001] passes a form with an atom on another element's site, and such routes weren't sought systematically.", "r²SCAN": -0.65, "PBEsol": -0.64, "RPBE": -0.6}], "agreement": {"margin": 0.05, "all methods": {"on_each_member's_sign": {"agree": 2, "disagree": 0, "too_close_to_tell": 1}, "on_each_pair's_order": {"agree": 3, "disagree": 0}}, "PBEsol against r²SCAN": {"on_each_member's_sign": {"agree": 3, "disagree": 0}, "on_each_pair's_order": {"agree": 3, "disagree": 0}, "mean_difference": 0.0733, "mean_absolute_difference_as_percent_of_the_mean_size": 23.7, "mean_absolute_difference_in_changes_between_members_as_percent_of_their_mean_size": 19.4}, "RPBE against r²SCAN": {"on_each_member's_sign": {"agree": 2, "disagree": 0, "too_close_to_tell": 1}, "on_each_pair's_order": {"agree": 3, "disagree": 0}, "mean_difference": 0.02, "mean_absolute_difference_as_percent_of_the_mean_size": 12.9, "mean_absolute_difference_in_changes_between_members_as_percent_of_their_mean_size": 11.1}}}]}